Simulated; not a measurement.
{"series": "Adsorption of HCl on α-Al₂O₃(1-102)", "what_changes": "how the surface is ended", "about": "These values are gathered from the members' own records, and the series may have further members that aren't given here. A pair of members is compared in the methods that have both. The methods disagree on it if two put it in opposite orders, each by more than any stated margin, and it's otherwise too close to tell if one is within that margin. Signs are counted likewise. A percentage is null where the mean size is within the margin. Agreement between methods doesn't show that they're right.", "quantities": [{"quantity": "adsorption energy, in eV", "methods_and_checks": ["Plane-wave PAW DFT, with one adsorbate in a periodic slab's cell. A learned potential proposed the poses, r²SCAN+rVV10 relaxed the best, and the other functionals took its lowest structure, which they relaxed again on metals and left as it was elsewhere, so another form may be lower in them. Each value is for the lowest structure found in which the adsorbate stays whole, counted from the clean slab and the free adsorbate, and is negative for binding. A member that reacted in every start, or in effect in its lowest structure, is missing. Reactions weren't searched for and no barrier was calculated, so a member with no remark on a lower product may be only metastable too. Members can also differ in their cell, as each one's coverage shows, and unlike surfaces in their slab's thickness and in how fully they're ended."], "members": [{"member": "bare α-Al₂O₃(1-102)", "note": "0.8 per nm²; Cl bonded to the surface's Al at 2.55 Å; the search also met a lower product of a reaction, at -2.04 eV in r²SCAN+rVV10; its class is unchecked against measurements", "r²SCAN+rVV10": -0.56, "rev-vdW-DF2": -0.48, "RPBE-D3": -0.43, "HSE06-D3": -0.56, "ωB97M-V": -0.56}, {"member": "fluorinated α-Al₂O₃(1-102), with 8.2 terminal F and 8.2 bridging F per nm²", "note": "0.8 per nm²; Cl bonded to the surface's Al at 2.26 Å, hydrogen-bonded, with 2 Al–O and 1 Al–F bonds of the slab opened; counted from a metastable form of the clean slab; its class is unchecked against measurements", "r²SCAN+rVV10": -0.94, "rev-vdW-DF2": -0.8, "RPBE-D3": -0.69, "HSE06-D3": -0.84, "ωB97M-V": -0.8}], "agreement": {"margin": 0.05, "all methods": {"on_each_member's_sign": {"agree": 2, "disagree": 0}, "on_each_pair's_order": {"agree": 1, "disagree": 0}}, "rev-vdW-DF2 against r²SCAN+rVV10": {"on_each_member's_sign": {"agree": 2, "disagree": 0}, "on_each_pair's_order": {"agree": 1, "disagree": 0}, "mean_difference": 0.11, "mean_absolute_difference_as_percent_of_the_mean_size": 14.7, "mean_absolute_difference_in_changes_between_members_as_percent_of_their_mean_size": 15.8}, "RPBE-D3 against r²SCAN+rVV10": {"on_each_member's_sign": {"agree": 2, "disagree": 0}, "on_each_pair's_order": {"agree": 1, "disagree": 0}, "mean_difference": 0.19, "mean_absolute_difference_as_percent_of_the_mean_size": 25.3, "mean_absolute_difference_in_changes_between_members_as_percent_of_their_mean_size": 31.6}, "HSE06-D3 against r²SCAN+rVV10": {"on_each_member's_sign": {"agree": 2, "disagree": 0}, "on_each_pair's_order": {"agree": 1, "disagree": 0}, "mean_difference": 0.05, "mean_absolute_difference_as_percent_of_the_mean_size": 6.7, "mean_absolute_difference_in_changes_between_members_as_percent_of_their_mean_size": 26.3}, "ωB97M-V against r²SCAN+rVV10": {"on_each_member's_sign": {"agree": 2, "disagree": 0}, "on_each_pair's_order": {"agree": 1, "disagree": 0}, "mean_difference": 0.07, "mean_absolute_difference_as_percent_of_the_mean_size": 9.3, "mean_absolute_difference_in_changes_between_members_as_percent_of_their_mean_size": 36.8}}}]}